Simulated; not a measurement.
{"interface": "coincidence interface of Cu(111) with O-terminated α-quartz SiO2(0001)", "series": ["Clean interfaces of Cu(111) with liners and caps", "Clean interfaces of conductors with O-terminated α-quartz SiO2(0001)"], "method": "Plane-wave PAW r²SCAN in our DFT code, at 0 K, with a smooth cutoff centred on 540 eV. The cell is a superlattice of 138 atoms and 66 Å², with no vacuum. The wire, Cu, has its own lattice, and its partner is strained to fit. The atoms and the period were relaxed with 3×3 k-points in the plane and 0.25 eV of Gaussian smearing. The works are from single points with 5×5 k-points and 0.2 eV, extrapolated to no smearing, each with a search for lower electronic states, magnetic ones included. The superlattice's k-points are staggered along z on purpose, for which our DFT code can warn of an asymmetric mesh. A parted cell has 13 Å of vacuum and a dipole correction, and was shaken and relaxed, with the atoms at the superlattice's second interface held. No reconstruction of a bare face was searched for. r²SCAN+rVV10, PBEsol and RPBE are single points on those structures, scaled to their own volumes of Cu.", "search": "The learned potentials PET-MAD-XS and PET-MAD proposed forms of a slab, in two independent searches. They made 84 relaxations and 96 short anneals, over translations of one crystal and over the number of Cu atoms at the interface. DFT's low forms then had 40 anneals of 20 ps on another learned potential. The orientation and the partner's termination were chosen, and not searched. The interface was kept sharp, so mixing and reaction weren't tried. r²SCAN relaxed 39 of the forms. The lowest (on the finer mesh, where several were close), or a more symmetric one within 0.03 eV of it, was closed into the superlattice, whose second interface is as cut. That was relaxed again when shaken, and with the potential's likeliest vacancies and extra Cu atoms. Nothing there was over 0.05 eV lower.", "known_errors": "On the same structures of nine interfaces with small repeats and no magnetic metal, two of them with compound wires, VASP's r²SCAN (with rVV10 for one), on other k-points, gave works of separation within 0.05 J/m², and within 1.4%, of our DFT code's. In 12 interfaces with elemental wires that were drawn at random, and in five on SiO2, further anneals of twice the length, from another seed, found no form over 0.05 eV lower. No conductor's thickness was tested. A real liner is often amorphous, off its formula, oxidised or mixed with the wire, and a small cell has no widely spaced misfit dislocations.", "lab_check": "This sort missed its lab check, of works of adhesion. Differences between pairs were off by 1.35 J/m², or 143% of their measured size. Ours was the weakest of the one to three interfaces that we calculated for a pair. Those are at 0 K, and their bare faces can be far more reactive than real ones, while most measurements were made hot.", "doubts": ["Some of these results are doubtful; see the notes after them."], "works": {"about": "The work of adhesion parts the two materials, and leaves a perfect face of Cu, for which any atoms come from or go to its bulk. Where the interface had moved the partner's atoms far, its face was also relaxed as cut, and the lower one counts. The work of separation leaves each face with the atoms that it had at the interface, in the nearest minimum, which needn't be their lowest. The last work parts the wire itself, and leaves its 15 nearest atoms in the cell on the partner, in the nearest minimum. The cut just behind its first, partial layer wasn't tried, and may be weaker.", "work_of_adhesion_J_m2": {"r²SCAN": 3.77, "r²SCAN+rVV10": 4.09, "PBEsol": 3.44, "RPBE": 2.77}, "work_of_separation_J_m2": {"r²SCAN": 4.25, "r²SCAN+rVV10": 4.6, "PBEsol": 3.95, "RPBE": 3.13}, "work_of_parting_within_the_wire_J_m2": {"r²SCAN": 3.17, "r²SCAN+rVV10": 3.7, "PBEsol": 3.32, "RPBE": 2.24}, "bonds_that_the_partners_bare_face_formed_in_r²SCAN_A": {"O-O": [1.61, 1.61, 1.61]}, "with_a_thicker_partner": {"about": "The change in r²SCAN's work of adhesion, on the relaxations' mesh, when the partner's middle is repeated and both cells are relaxed again.", "changes": [{"partner_thickness_A": 21.7, "J_m2": -0.01, "percent": -0.2}]}, "weaker_cut_by_the_works_of_separation_and_of_parting": {"within the wire": ["r²SCAN", "r²SCAN+rVV10", "PBEsol", "RPBE"]}}, "r²SCAN": {"surface_cells_of_wire_and_partner": [4, 1], "angle_between_their_shortest_lattice_vectors_deg": 0.0, "wire_strain_percent": 0, "partner_principal_strains_percent": [2.8, 2.8], "wire_thickness_A": 14.3, "partner_thickness_A": 10.9, "wire_atoms_in_a_full_layer": 12, "wire_atoms_added_at_the_interface": 3, "wires_outer_layers": [{"atoms": 3, "spacing_from_the_partners_first_layer_A": 0.12}, {"atoms": 12, "spacing_from_the_partners_first_layer_A": 2.1}], "pairs_across_the_interface": {"Cu-O": {"shortest_A": 1.81, "within_2.38_A": {"pairs_per_nm2": 18.1, "mean_A": 1.93}}, "Cu-Si": {"shortest_A": 2.73, "within_2.92_A": {"pairs_per_nm2": 9.0, "mean_A": 2.76}}}, "layers": {"the wire's first layer": {"Cu": {"atoms": 3, "bader_charge_e": 0.72, "range_of_heights_A": 0.0}}, "the wire's second layer": {"Cu": {"atoms": 12, "bader_charge_e": 0.11, "range_of_heights_A": 0.24}}, "the partner's first layer": {"O": {"atoms": 3, "bader_charge_e": -1.42, "range_of_heights_A": 0.0}}, "the wire's middle": {"Cu": {"atoms": 12, "bader_charge_e": 0.0}}, "the partner's middle": {"O": {"atoms": 12, "bader_charge_e": -1.68}, "Si": {"atoms": 3, "bader_charge_e": 3.37}}}, "work_functions_of_the_bare_faces_eV": {"wire": 4.85}, "with_more_or_fewer_of_the_wires_atoms": {"about": "These are on the relaxations' mesh, with atoms taken from or given to bulk Cu. The search's slabs have only about 8 Å of the wire, with a free face, and could slide and rebuild. Their silica's far side is bare and held as cut. The defects began in the wire's first two layers, and were relaxed with the period and the second interface held, so the two can differ.", "lowest_formation_energy_found_in_the_superlattice_eV": {"vacancy": 0.26, "extra atom": 0.56}}}, "structure": {"about": "The superlattice's repeat, relaxed in r²SCAN, in Å. The interface is at z = 12.57, with the wire below it, and x is the wire's [-101].", "cell": [[7.585, -4.379, 0.0], [0.0, 8.758, 0.0], [0.928, 1.624, 25.148]], "atoms": ["Cu 4.261 -0.813 0.990", "Cu 1.733 3.567 0.990", "Cu 6.789 3.567 0.990", "Cu 5.531 -2.974 1.009", "Cu 3.003 1.406 1.009", "Cu 0.475 5.785 1.009", "Cu 0.503 1.423 1.024", "Cu 5.560 1.423 1.024", "Cu 3.032 5.802 1.024", "Cu 1.752 -0.801 1.075", "Cu 6.808 -0.801 1.075", "Cu 4.280 3.579 1.075", "Cu 6.799 5.051 3.075", "Cu 4.271 0.672 3.075", "Cu 1.742 5.051 3.075", "Cu 5.525 -1.515 3.086", "Cu 2.997 2.864 3.086", "Cu 0.468 7.244 3.086", "Cu 1.744 0.680 3.087", "Cu 6.801 0.680 3.087", "Cu 4.272 5.059 3.087", "Cu 3.015 7.245 3.107", "Cu 0.486 2.866 3.107", "Cu 5.543 2.866 3.107", "Cu 0.474 8.707 5.144", "Cu 6.793 -2.243 5.144", "Cu 5.531 -0.051 5.144", "Cu 4.264 2.136 5.144", "Cu 3.003 4.328 5.144", "Cu 1.736 6.515 5.144", "Cu 3.006 -0.047 5.157", "Cu 0.478 4.332 5.157", "Cu 5.534 4.332 5.157", "Cu 4.272 6.517 5.162", "Cu 1.744 2.138 5.162", "Cu 6.801 2.138 5.162", "Cu 0.470 1.409 7.198", "Cu 5.526 1.409 7.198", "Cu 2.998 5.788 7.198", "Cu 1.732 7.979 7.200", "Cu 6.788 -0.779 7.200", "Cu 4.260 3.600 7.200", "Cu 4.271 -0.775 7.228", "Cu 1.743 3.604 7.228", "Cu 6.800 3.604 7.228", "Cu 5.531 5.793 7.234", "Cu 3.003 1.413 7.234", "Cu 0.474 5.793 7.234", "Cu 2.983 7.246 9.238", "Cu 0.455 2.866 9.238", "Cu 5.512 2.866 9.238", "Cu 1.705 0.670 9.254", "Cu 6.762 0.670 9.254", "Cu 4.233 5.049 9.254", "Cu 6.807 5.078 9.312", "Cu 4.279 0.699 9.312", "Cu 1.751 5.078 9.312", "Cu 5.545 -1.499 9.318", "Cu 3.017 2.880 9.318", "Cu 0.489 7.260 9.318", "Cu 2.948 -0.039 11.212", "Cu 0.419 4.340 11.212", "Cu 5.476 4.340 11.212", "Cu 4.232 6.484 11.216", "Cu 1.703 2.105 11.216", "Cu 6.760 2.105 11.216", "Cu 0.430 8.689 11.432", "Cu 5.487 -0.069 11.432", "Cu 2.959 4.310 11.432", "Cu 6.770 -2.234 11.449", "Cu 4.241 2.146 11.449", "Cu 1.713 6.525 11.449", "Cu 6.104 3.238 13.302", "Cu 3.575 7.617 13.302", "Cu 1.047 3.238 13.302", "O 2.614 4.145 13.425", "O 7.670 4.145 13.425", "O 5.142 -0.234 13.425", "O 4.548 2.306 13.473", "O 2.019 6.685 13.473", "O 7.076 -2.073 13.473", "Si 4.922 1.034 14.402", "Si 2.394 5.413 14.402", "Si 7.450 5.413 14.402", "O 3.764 5.779 15.197", "O 1.236 1.399 15.197", "O 6.293 1.399 15.197", "O 3.758 0.674 15.472", "O 1.230 5.053 15.472", "O 6.287 5.053 15.472", "Si 4.901 5.323 16.256", "Si 2.373 0.944 16.256", "Si 7.430 0.944 16.256", "O 4.454 3.943 16.956", "O 1.926 8.322 16.956", "O 6.983 -0.436 16.956", "O 2.564 2.126 17.330", "O 7.620 2.126 17.330", "O 5.092 6.506 17.330", "Si 3.504 3.224 18.055", "Si 0.976 7.603 18.055", "Si 6.032 -1.155 18.055", "O 2.552 4.333 18.732", "O 7.608 4.333 18.732", "O 5.080 -0.046 18.732", "O 4.446 2.495 19.140", "O 1.918 6.874 19.140", "O 6.974 -1.884 19.140", "Si 4.921 1.120 19.848", "Si 2.392 5.500 19.848", "Si 7.449 5.500 19.848", "O 3.822 5.757 20.545", "O 1.294 1.378 20.545", "O 6.351 1.378 20.545", "O 3.812 0.650 20.917", "O 1.284 5.029 20.917", "O 6.341 5.029 20.917", "Si 4.911 5.273 21.644", "Si 2.383 0.894 21.644", "Si 7.440 0.894 21.644", "O 4.431 3.957 22.442", "O 1.903 8.336 22.442", "O 6.959 -0.422 22.442", "O 2.571 2.061 22.781", "O 7.627 2.061 22.781", "O 5.099 6.440 22.781", "Cu 5.281 -0.576 23.806", "Cu 2.752 3.803 23.806", "Cu 7.809 3.803 23.806", "Cu 3.960 1.520 24.156", "Cu 1.432 5.899 24.156", "Cu 6.489 5.899 24.156", "Cu 7.803 -0.662 24.172", "Cu 5.275 3.717 24.172", "Cu 2.747 8.097 24.172", "Cu 1.357 1.556 24.248", "Cu 6.413 1.556 24.248", "Cu 3.885 5.936 24.248"]}, "notes_on_the_results": {"doubts": ["The bare, oxygen-rich face pairs its oxygens in ways that differ from case to case, and the lowest wasn't searched for, so its works may be high."]}, "run_times": ["search for the interface's forms with the learned potentials PET-MAD-XS and PET-MAD, 2 runs (99 atoms): 559 to 711 s each on 16 vCPUs (AMD EPYC).", "r²SCAN relaxation of a bulk crystal, in our DFT code, 2 runs (4 to 9 atoms): 9 to 10 s each on 8 vCPUs (AMD EPYC).", "r²SCAN relaxation, in our DFT code, 22 runs (94 to 103 atoms): 60 to 226 s each on 16 vCPUs (AMD EPYC).", "anneals by molecular dynamics, and relaxations with a learned potential, and not DFT, 10 runs (94 to 103 atoms): 275 to 424 s each on one shared H100.", "r²SCAN relaxation, in our DFT code, 27 runs (94 to 139 atoms): 12 to 35 s each on one H200.", "r²SCAN single point, in our DFT code, 9 runs (99 to 138 atoms): 9 to 69 s each on one H200.", "search for the second interface's translation with the learned potential PET-MAD (138 atoms): 140 s on 8 vCPUs (AMD EPYC).", "search for vacancies and extra atoms with the learned potential PET-MAD (138 atoms): 212 s on 16 vCPUs (AMD EPYC).", "r²SCAN+rVV10 relaxation of a bulk crystal, in our DFT code (4 atoms): 9 s on 8 vCPUs (AMD EPYC).", "r²SCAN+rVV10 single point, in our DFT code, 4 runs (135 to 138 atoms): 47 to 61 s each on one H200.", "PBEsol relaxation of a bulk crystal, in our DFT code (4 atoms): 9 s on 8 vCPUs (AMD EPYC).", "PBEsol single point, in our DFT code, 4 runs (135 to 138 atoms): 27 to 48 s each on one H200.", "RPBE relaxation of a bulk crystal, in our DFT code (4 atoms): 10 s on 8 vCPUs (AMD EPYC).", "RPBE single point, in our DFT code, 4 runs (135 to 138 atoms): 29 to 44 s each on one H200.", "r²SCAN relaxation, in our DFT code (138 atoms): 32 s on one H100.", "r²SCAN relaxation, in our DFT code, 4 runs (135 to 192 atoms): 36 to 169 s each on 32 vCPUs (AMD EPYC, Intel Xeon)."]}